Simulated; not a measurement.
{"formula": "La2Cu7In3", "space_group": "P2/m", "property": "orbital make-up of the electronic states", "method": {"name": "r²SCAN, with Löwdin's projections of the states", "program": "our DFT code", "known_error": "In our tests on 61 crystals, our DFT code and VASP agreed within 0.05 eV on a centre and 1 point on a share nine times in ten, but another choice of orbitals often changes a share by 10 to 60% of itself, and typically moves a centre by 0.1 eV, or by 0.3 for an early metal's d and 0.7 for a metal's p."}, "notes": ["Our DFT code projects the states on free atoms' orbitals, made orthogonal by Löwdin's method, and our own script averages over energy, so counts and shares are approximate.", "A shell's centre is the mean energy of the middle 80% of its filled states, over all its element's atoms, and its marks are the means around their 10% and 90% points. Its count includes its share of the bonds, so a formally empty shell has one too.", "Energies are from the Fermi level, and states are counted down to −12 eV, or −17 for La 5d, In 5s and In 5p. A shell may have gaps between its marks, so its centre is a mean and needn't be a level. Weight in a distant band can pull a mark far out, and the centre too.", "Densities of states are of both spins, and are converged to about 5%, except beside narrow peaks and in dips. Those at the Fermi level are averaged over about 0.1 eV, so beside a steep edge they take in its tail.", "The rest of the states lies in shells that aren't named, such as most elements' outer s, or in no orbital, as between the atoms. Most metals' empty p shells aren't projected on, so their neighbours' counts and shares take in part of that weight.", "The d shell of La is wide enough to take in part of the neighbours' states, so its weight in the filled states and at the Fermi level can be too high.", "The f shell of La is empty in the free atom, so its count is mixed in from other states, and its weight in the filled states and at the Fermi level depends much on the projection.", "These states are calculated without spin–orbit coupling, which would split In 5p."], "values": {"filled_shells": {"La 5d": {"electrons_per_atom": 2.4, "centre_eV": -2.15, "lower_mark_eV": -5.8, "upper_mark_eV": -0.3}, "La 4f": {"electrons_per_atom": 0.2, "centre_eV": -1.83, "lower_mark_eV": -4.2, "upper_mark_eV": -0.2}, "Cu 3d": {"electrons_per_atom": 9.7, "centre_eV": -2.99, "lower_mark_eV": -3.9, "upper_mark_eV": -2.1}, "In 5s": {"electrons_per_atom": 1.2, "centre_eV": -5.94, "lower_mark_eV": -8.2, "upper_mark_eV": -1.6}, "In 5p": {"electrons_per_atom": 2.5, "centre_eV": -2.79, "lower_mark_eV": -6.3, "upper_mark_eV": -0.4}}, "states_at_the_fermi_level_per_eV_per_atom": 0.48, "mean_states_per_eV_per_atom_in_ranges_from_the_fermi_level": {"−1.5 to 0 eV": 0.54, "−0.3 to 0 eV": 0.51, "0 to 0.3 eV": 0.46, "0 to 1.5 eV": 0.37}, "shares_at_the_fermi_level_percent": {"La 5d": 32, "In 5p": 29, "Cu 3d": 14, "La 4f": 4, "In 5s": 2, "the rest": 19}, "states_at_the_fermi_level_per_eV_per_atom_of_its_element": {"La 5d": 0.93, "La 4f": 0.1, "Cu 3d": 0.11, "In 5s": 0.04, "In 5p": 0.56}}, "structure": {"cell": {"a": 5.32, "b": 4.297, "c": 9.629, "beta": 92.13}, "sites": [["La", "2m", 0.2641, 0, 0.2453], ["Cu", "1b", 0, 0.5, 0], ["Cu", "1e", 0.5, 0.5, 0], ["Cu", "1f", 0, 0.5, 0.5], ["Cu", "2m", 0.2106, 0, 0.5731], ["Cu", "2m", 0.2477, 0, 0.9389], ["In", "1h", 0.5, 0.5, 0.5], ["In", "2n", 0.2259, 0.5, 0.7609]], "relaxed_in": "r²SCAN", "starting_structure": "a guess, made by putting other elements into another crystal's structure, and relaxing or resizing it with learned potentials"}, "ground_state": {"method": "r²SCAN", "program": "our DFT code", "energy_above_hull_meV_per_atom": 44, "magnetic_order": "none"}, "notes_on_the_results": {"notes": ["Within 1.5 eV of the Fermi level the density of states, per eV and atom and averaged over about 0.1 eV, is highest (0.59) at −1.05 eV. Within 1.5 eV of the Fermi level it is lowest (0.27) at +1.30 eV."]}, "run_times": {"this_property": ["Our DFT code, r²SCAN single point with density of states (12 atoms, 224 k-points, 1,365-point k-mesh for the density of states): 99 s on 16 vCPUs (Intel Xeon)."]}}